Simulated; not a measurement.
{"subject": "Diffusion of Th along the coincidence interface of Ir(111) with Ti-terminated TiN(111)", "series": ["Solutes and the host's own atoms diffusing along the coincidence interface of Ir(111) with Ti-terminated TiN(111), in which the moving element changes", "Diffusion of Th along interfaces of Ir (fcc), in which the liner or cap changes"], "method": "Plane-wave PAW r²SCAN, at a cutoff of 570 eV, with no spin–orbit coupling, zero-point energy, tunnelling or entropy. The periodic cell has 187 sites and one defect, 10.9 Å from its images. Its size is fixed, as are the atoms at its second interface, 13.4 Å away through the Ir and 9.4 Å on the other side. The perfect crystal's cell has 108 sites, and meshes that are about as dense. A learned potential proposed the defect's forms and the hops between them, some of several atoms at once, from 4.5 Å into the Ir, where heights are negative, to 1.0 Å beyond the interface. The guest wasn't tried on the sites of the TiN or inside that, where it may lie lower. An optimiser of ours then relaxed on r²SCAN's forces the forms that might be lowest, and the forms and saddles of the lowest routes, aiming at 0.03 eV/Å, on 4 k-points and with a Gaussian smearing of 0.25 eV. Those runs had no spin. It passed by those of the host's hops that the potential, corrected by the case's DFT results, put about 0.3 eV or more under their route's top. Hops in which atoms pass from site to site in a ring round the cell were left out. Each relaxed hop was traced from end to end, in steps that move no atom by more than about 1 Å, so a short one may have no points but its ends and its top. No frequencies were calculated. Each energy is a single point on 25 k-points, with a search for lower electronic states, extrapolated from a smearing of 0.15 eV. There the program solves a few k-points and interpolates to the rest, and the search's trials take a coarser mesh. The other methods are such single points on r²SCAN's deciding structures, on 25 k-points, scaled to their own volume of Ir: PBEsol (480 eV, lengths × 0.9959) and RPBE (480 eV, lengths × 1.011). Lengths, charges and moments are r²SCAN's. A route is a chain of hops that carries Th on without end, at least partly along the named direction, and its migration barrier is its highest point over that defect's lowest form. A guest and its vacancy or extra atom travel together, within about half the cell's width, so routes on which they part are left out. Each activation energy counts from the lowest state in its own cell, so where the interface binds the mover it can have a higher one than the crystal and still carry more. An activation energy adds the cost of forming that defect from the lowest state of Th in the same cell, with the host's atoms taken from or given to the perfect crystal.", "known_errors": "In random cases without a gap, a second search, twice as hard and on another potential, changed the easiest direction's value by 0.03 eV on average (2% of the mean value), and by over 0.1 eV in 4 of 32, and the other direction's by 0.02 eV on average (1% of the mean value), and by over 0.1 eV in 3 of 32. In tests, mostly of metals' grain boundaries, a new search in a cell of about twice the area changed the easiest direction's value by 0.15 eV on average (8% of the mean value), and by over 0.1 eV in 7 of 12, and the other direction's by 0.13 eV on average (6% of the mean value), and by over 0.1 eV in 3 of 11. One ordered boundary or interface at 0 K isn't a real one, which is more disordered and has many routes.", "lab_check": "This sort missed its lab check, of activation energies along wires' interfaces. Differences between liners or caps were off by 0.39 eV, or 128% of their measured size. Real liners and caps are often amorphous, and ours are crystals.", "clean_interface": {"method": "r²SCAN", "surface_cells_of_wire_and_partner": [16, 13], "angle_between_their_shortest_lattice_vectors_deg": 13.9, "wire_strain_percent": 0, "partner_principal_strains_percent": [0.8, 0.8], "wire_thickness_A": 13.4, "partner_thickness_A": 9.4, "wire_atoms_in_a_full_layer": 16, "wire_atoms_added_at_the_interface": 0, "wires_outer_layers": [{"atoms": 16, "spacing_from_the_partners_first_layer_A": 2.2}], "pairs_across_the_interface": {"Ir-N": {"shortest_A": 3.36}, "Ir-Ti": {"shortest_A": 2.41, "within_3.61_A": {"pairs_per_nm2": 46.9, "mean_A": 2.88}}}, "work_of_separation_J_m2": 5.85, "work_of_parting_one_layer_within_the_wire_J_m2": 3.65, "found_by": "learned potentials' searches over translations and the number of the wire's atoms, with the lowest forms relaxed in r²SCAN. The orientation and termination were chosen, and the interface was kept sharp."}, "in_the_perfect_crystal": [{"defect": "Th on a site", "searched": {"PET-MAD": {"starts": 5, "forms": 1}, "r²SCAN": {"forms": 1}}, "forms": [{"form": "A", "Th": {"neighbours_A": {"Ir": [2.81, 2.81, 2.81, 2.81, 2.81, 2.81, 2.81, 2.81, 2.81, 2.81, 2.81, 2.81]}, "next_atom_beyond_those_A": 3.84, "Voronoi_volume_A3": 15.7, "from_the_nearest_Ir_site_A": 0.0, "Bader_charge_e": 1.69}, "over_the_lowest_form_eV": {"r²SCAN": 0.0}}], "lowest_form_over_the_lowest_state_of_Th_here_eV": {"r²SCAN": 0.0, "PBEsol": 0.0, "RPBE": 0.0}}, {"defect": "Th in place of Ir, with one Ir vacancy", "searched": {"PET-MAD": {"starts": 20, "forms": 4, "paths": 8}, "r²SCAN": {"forms": 2, "paths": 2}}, "forms": [{"form": "A", "Th": {"neighbours_A": {"Ir": [2.68, 2.68, 2.69, 2.69, 2.84, 2.85, 3.01, 3.01, 3.01, 3.01, 3.19, 3.48, 3.48]}, "next_atom_beyond_those_A": 3.87, "Voronoi_volume_A3": 18.1, "from_the_nearest_Ir_site_A": 0.49, "Bader_charge_e": 1.76}, "emptiest_Ir_site_before_it_was_emptied": {"neighbours_A": {"Ir": [2.72, 2.72, 2.72, 2.72, 2.72, 2.72, 2.72, 2.72, 2.72, 2.72, 2.72, 2.72]}, "next_atom_beyond_those_A": 3.84, "Voronoi_volume_A3": 14.2}, "nearest_atom_to_that_site_now_A": 2.23, "Th_to_that_A": 2.23, "over_the_lowest_form_eV": {"r²SCAN": 0.0}}, {"form": "B", "Th": {"neighbours_A": {"Ir": [2.81, 2.81, 2.81, 2.81, 2.81, 2.82, 2.82, 2.82, 2.82, 2.82, 2.83, 2.83]}, "next_atom_beyond_those_A": 3.82, "Voronoi_volume_A3": 15.8, "from_the_nearest_Ir_site_A": 0.03, "Bader_charge_e": 1.68}, "emptiest_Ir_site_before_it_was_emptied": {"neighbours_A": {"Ir": [2.72, 2.72, 2.72, 2.72, 2.72, 2.72, 2.72, 2.72, 2.72, 2.72, 2.72, 2.72]}, "next_atom_beyond_those_A": 3.84, "Voronoi_volume_A3": 14.2}, "nearest_atom_to_that_site_now_A": 2.6, "Th_to_that_A": 4.68, "over_the_lowest_form_eV": {"r²SCAN": 1.18}}], "lowest_form_over_the_lowest_state_of_Th_here_eV": {"r²SCAN": 0.45, "PBEsol": 0.73, "RPBE": 0.51}, "main_hops": [{"hop": 1, "between_forms": ["A", "A"], "atoms_that_move_A": [["Th", 1.74]], "Th_at_the_top": {"neighbours_A": {"Ir": [2.58, 2.58, 2.58, 2.58]}, "next_atom_beyond_those_A": 3.07, "Voronoi_volume_A3": 19.2, "Bader_charge_e": 1.76}, "top_over_its_two_ends_eV": {"r²SCAN": [0.26, 0.26]}, "top_over_the_lowest_form_eV": {"r²SCAN": 0.26}}, {"hop": 2, "between_forms": ["A", "B"], "atoms_that_move_A": [["Ir", 2.57]], "Ir_at_the_top": {"neighbours_A": {"Ir": [2.47, 2.48, 2.52, 2.53, 2.87, 2.9, 2.99, 3.06], "Th": [3.1]}, "next_atom_beyond_those_A": 3.52, "Voronoi_volume_A3": 17.7, "Bader_charge_e": -0.05}, "top_over_its_two_ends_eV": {"r²SCAN": [2.54, 1.36]}, "top_over_the_lowest_form_eV": {"r²SCAN": 2.54}}], "lowest_route_in_any_direction": {"hops_in_a_repeat": 7, "repeat_A": 2.72, "highest_hop": 2, "migration_barrier_eV": {"r²SCAN": 2.54, "PBEsol": 2.65, "RPBE": 2.35}}}, {"defect": "Th as an interstitial, or on a site beside an interstitial Ir atom", "not_calculated": "The learned potential put this defect's forms, and any routes that it found, over 1 eV above another's."}], "at_the_interface": [{"defect": "Th on a site", "searched": {"PET-MAD": {"starts": 28, "forms": 12}, "r²SCAN": {"forms": 3}}, "forms": [{"form": "A", "Th": {"height_A": -3.14, "neighbours_A": {"Ir": [2.8, 2.81, 2.81, 2.81, 2.81, 2.83, 2.83, 2.84, 2.86, 2.94, 2.94, 2.96]}, "next_atom_beyond_those_A": 3.65, "Voronoi_volume_A3": 16.4, "from_the_nearest_Ir_site_A": 0.21, "Bader_charge_e": 1.7}, "over_the_lowest_form_eV": {"r²SCAN": 0.0}}, {"form": "B", "Th": {"height_A": -3.16, "neighbours_A": {"Ir": [2.8, 2.8, 2.81, 2.81, 2.82, 2.84, 2.84, 2.84, 2.87, 2.93, 2.94, 2.95]}, "next_atom_beyond_those_A": 3.7, "Voronoi_volume_A3": 16.4, "from_the_nearest_Ir_site_A": 0.19, "Bader_charge_e": 1.7}, "over_the_lowest_form_eV": {"r²SCAN": 0.04}}], "lowest_form_over_the_lowest_state_of_Th_here_eV": {"r²SCAN": 0.0, "PBEsol": 0.0, "RPBE": 0.0}}, {"defect": "Th in place of Ir, with one Ir vacancy", "searched": {"PET-MAD": {"starts": 292, "forms": 236, "paths": 635}, "r²SCAN": {"forms": 38, "paths": 26, "further_tops_looked_at": 8}}, "forms": [{"form": "A", "Th": {"height_A": -3.21, "neighbours_A": {"Ir": [2.7, 2.72, 2.73, 2.76, 2.88, 2.93, 3.02, 3.02, 3.12, 3.12, 3.25, 3.37]}, "next_atom_beyond_those_A": 3.55, "Voronoi_volume_A3": 18.9, "from_the_nearest_Ir_site_A": 0.56, "Bader_charge_e": 1.79}, "emptiest_Ir_site_before_it_was_emptied": {"height_A": -3.39, "neighbours_A": {"Ir": [2.67, 2.68, 2.69, 2.7, 2.71, 2.71, 2.72, 2.74, 2.74, 2.74, 2.78, 2.8]}, "next_atom_beyond_those_A": 3.8, "Voronoi_volume_A3": 14.3}, "nearest_atom_to_that_site_now_A": 2.16, "Th_to_that_A": 2.16, "over_the_lowest_form_eV": {"r²SCAN": 0.0}}, {"form": "B", "Th": {"height_A": -2.79, "neighbours_A": {"Ir": [2.72, 2.72, 2.72, 2.77, 2.88, 2.88, 3.0, 3.02, 3.15, 3.15, 3.27, 3.36, 3.39]}, "next_atom_beyond_those_A": 3.84, "Voronoi_volume_A3": 18.7, "from_the_nearest_Ir_site_A": 0.66, "Bader_charge_e": 1.79}, "emptiest_Ir_site_before_it_was_emptied": {"height_A": -1.22, "neighbours_A": {"Ti": [2.41], "Ir": [2.67, 2.67, 2.67, 2.69, 2.69, 2.7, 2.72, 2.73, 2.74]}, "next_atom_beyond_those_A": 3.47, "Voronoi_volume_A3": 14.5}, "nearest_atom_to_that_site_now_A": 2.03, "Th_to_that_A": 2.03, "over_the_lowest_form_eV": {"r²SCAN": 0.0}}, {"form": "C", "Th": {"height_A": -3.21, "neighbours_A": {"Ir": [2.68, 2.7, 2.72, 2.75, 2.93, 2.93, 3.0, 3.01, 3.06, 3.11, 3.24, 3.3]}, "next_atom_beyond_those_A": 3.56, "Voronoi_volume_A3": 18.8, "from_the_nearest_Ir_site_A": 0.56, "Bader_charge_e": 1.78}, "emptiest_Ir_site_before_it_was_emptied": {"height_A": -3.38, "neighbours_A": {"Ir": [2.69, 2.7, 2.7, 2.71, 2.71, 2.72, 2.72, 2.72, 2.74, 2.75, 2.75, 2.76]}, "next_atom_beyond_those_A": 3.77, "Voronoi_volume_A3": 14.3}, "nearest_atom_to_that_site_now_A": 2.17, "Th_to_that_A": 2.17, "over_the_lowest_form_eV": {"r²SCAN": 0.05}}, {"form": "D", "Th": {"height_A": -3.2, "neighbours_A": {"Ir": [2.68, 2.68, 2.71, 2.73, 2.92, 2.97, 3.03, 3.06, 3.1, 3.22]}, "next_atom_beyond_those_A": 3.36, "Voronoi_volume_A3": 19.2, "from_the_nearest_Ir_site_A": 0.68, "Bader_charge_e": 1.79}, "emptiest_Ir_site_before_it_was_emptied": {"height_A": -3.35, "neighbours_A": {"Ir": [2.69, 2.7, 2.7, 2.71, 2.71, 2.72, 2.73, 2.73, 2.74, 2.76, 2.79, 2.81]}, "next_atom_beyond_those_A": 3.8, "Voronoi_volume_A3": 14.4}, "nearest_atom_to_that_site_now_A": 2.03, "Th_to_that_A": 2.03, "over_the_lowest_form_eV": {"r²SCAN": 0.14}}, {"form": "E", "Th": {"height_A": -3.25, "neighbours_A": {"Ir": [2.69, 2.7, 2.73, 2.75, 2.91, 2.91, 2.97, 3.01, 3.02, 3.04, 3.18, 3.27]}, "next_atom_beyond_those_A": 3.58, "Voronoi_volume_A3": 18.4, "from_the_nearest_Ir_site_A": 0.51, "Bader_charge_e": 1.77}, "emptiest_Ir_site_before_it_was_emptied": {"height_A": -3.39, "neighbours_A": {"Ir": [2.67, 2.68, 2.69, 2.7, 2.71, 2.71, 2.72, 2.74, 2.74, 2.74, 2.78, 2.8]}, "next_atom_beyond_those_A": 3.8, "Voronoi_volume_A3": 14.3}, "nearest_atom_to_that_site_now_A": 2.25, "Th_to_that_A": 2.25, "over_the_lowest_form_eV": {"r²SCAN": 0.38}}, {"form": "F", "Th": {"height_A": -3.27, "neighbours_A": {"Ir": [2.67, 2.73, 2.75, 2.76, 2.79, 2.87, 2.99, 3.0, 3.01, 3.07, 3.2, 3.38]}, "next_atom_beyond_those_A": 3.51, "Voronoi_volume_A3": 18.3, "from_the_nearest_Ir_site_A": 0.48, "Bader_charge_e": 1.76}, "emptiest_Ir_site_before_it_was_emptied": {"height_A": -3.38, "neighbours_A": {"Ir": [2.69, 2.7, 2.7, 2.71, 2.71, 2.72, 2.72, 2.72, 2.74, 2.75, 2.75, 2.76]}, "next_atom_beyond_those_A": 3.77, "Voronoi_volume_A3": 14.3}, "nearest_atom_to_that_site_now_A": 2.28, "Th_to_that_A": 2.28, "over_the_lowest_form_eV": {"r²SCAN": 0.63}}, {"form": "G", "Th": {"height_A": -3.17, "neighbours_A": {"Ir": [2.78, 2.8, 2.8, 2.82, 2.83, 2.84, 2.84, 2.85, 2.85, 2.89, 2.9, 2.94]}, "next_atom_beyond_those_A": 3.63, "Voronoi_volume_A3": 16.3, "from_the_nearest_Ir_site_A": 0.19, "Bader_charge_e": 1.7}, "emptiest_Ir_site_before_it_was_emptied": {"height_A": -3.35, "neighbours_A": {"Ir": [2.69, 2.7, 2.72, 2.72, 2.72, 2.72, 2.73, 2.75, 2.75, 2.76, 2.78, 2.79]}, "next_atom_beyond_those_A": 3.82, "Voronoi_volume_A3": 14.5}, "nearest_atom_to_that_site_now_A": 2.53, "Th_to_that_A": 4.69, "over_the_lowest_form_eV": {"r²SCAN": 1.58}}], "lowest_form_over_the_lowest_state_of_Th_here_eV": {"r²SCAN": 0.14, "PBEsol": 0.32, "RPBE": 0.18}, "main_hops": [{"hop": 1, "between_forms": ["E", "F"], "atoms_that_move_A": [["Th", 1.78]], "Th_at_the_top": {"height_A": -3.28, "neighbours_A": {"Ir": [2.58, 2.63, 2.64, 2.65, 2.9, 3.05, 3.17, 3.19]}, "next_atom_beyond_those_A": 3.35, "Voronoi_volume_A3": 19.5, "Bader_charge_e": 1.78}, "top_over_its_two_ends_eV": {"r²SCAN": [0.4, 0.15]}, "top_over_the_lowest_form_eV": {"r²SCAN": 0.78}}, {"hop": 2, "between_forms": ["one that isn't listed", "one that isn't listed"], "atoms_that_move_A": [["Ir", 2.54]], "Ir_at_the_top": {"height_A": -3.34, "neighbours_A": {"Ir": [2.49, 2.51, 2.53, 2.64, 2.84, 2.9, 3.03, 3.11], "Th": [3.03]}, "next_atom_beyond_those_A": 3.46, "Voronoi_volume_A3": 17.8, "Bader_charge_e": -0.1}, "top_over_the_lowest_form_eV": {"r²SCAN": 2.57}}, {"hop": 3, "between_forms": ["one that isn't listed", "one that isn't listed"], "atoms_that_move_A": [["Ir", 2.58]], "Ir_at_the_top": {"height_A": -3.25, "neighbours_A": {"Ir": [2.51, 2.53, 2.54, 2.56]}, "next_atom_beyond_those_A": 2.87, "Voronoi_volume_A3": 18.0, "Bader_charge_e": -0.13}, "top_over_the_lowest_form_eV": {"r²SCAN": 2.59}}, {"hop": 4, "between_forms": ["one that isn't listed", "one that isn't listed"], "atoms_that_move_A": [["Ir", 2.6]], "Ir_at_the_top": {"height_A": -3.23, "neighbours_A": {"Ir": [2.48, 2.51, 2.55, 2.58, 2.8, 2.82, 3.03], "Th": [3.06]}, "next_atom_beyond_those_A": 3.19, "Voronoi_volume_A3": 17.8, "Bader_charge_e": -0.09}, "top_over_the_lowest_form_eV": {"r²SCAN": 2.64}}, {"hop": 5, "between_forms": ["D", "G"], "atoms_that_move_A": [["Ir", 2.66]], "Ir_at_the_top": {"height_A": -3.18, "neighbours_A": {"Ir": [2.48, 2.5, 2.54, 2.58, 2.71, 2.96, 3.09, 3.17], "Th": [3.01]}, "next_atom_beyond_those_A": 3.56, "Voronoi_volume_A3": 17.9, "Bader_charge_e": -0.1}, "top_over_its_two_ends_eV": {"r²SCAN": [2.51, 1.07]}, "top_over_the_lowest_form_eV": {"r²SCAN": 2.66}}], "lowest_route_along_[-101]": {"hops_in_a_repeat": 44, "repeat_A": {"[-101]": 5.44, "[1-21]": 9.42}, "highest_hop": 5, "migration_barrier_eV": {"r²SCAN": 2.66, "PBEsol": 2.83, "RPBE": 2.48}}, "lowest_route_along_[1-21]": {"hops_in_a_repeat": 44, "repeat_A": {"[-101]": 5.44, "[1-21]": 9.42}, "highest_hop": 5, "migration_barrier_eV": {"r²SCAN": 2.66, "PBEsol": 2.83, "RPBE": 2.48}}}, {"defect": "Th as an interstitial, or on a site beside an interstitial Ir atom", "not_calculated": "The learned potential put this defect's forms, and any routes that it found, over 1 eV above another's."}], "result": {"in the perfect crystal": {"carried_in_r²SCAN_by": "Th in place of Ir, with one Ir vacancy", "activation_energy_eV": {"r²SCAN": 3.0, "PBEsol": 3.38, "RPBE": 2.86}}, "along [-101]": {"carried_in_r²SCAN_by": "Th in place of Ir, with one Ir vacancy", "activation_energy_eV": {"r²SCAN": 2.79, "PBEsol": 3.15, "RPBE": 2.65}}, "along [1-21]": {"carried_in_r²SCAN_by": "Th in place of Ir, with one Ir vacancy", "activation_energy_eV": {"r²SCAN": 2.79, "PBEsol": 3.15, "RPBE": 2.65}}, "segregation_energy_eV_negative_if_bound": {"r²SCAN": -0.7, "PBEsol": -0.72, "RPBE": -0.63}, "easiest_top_over_the_lowest_state_in_the_perfect_crystal_eV": {"r²SCAN": 2.1, "PBEsol": 2.43, "RPBE": 2.02}, "easiest_direction_less_the_perfect_crystal_eV": {"r²SCAN": -0.2, "PBEsol": -0.23, "RPBE": -0.21}, "agreement": "The methods agree on the sign. In r²SCAN, PBEsol and RPBE the activation energy is lower along the interface. They span 0.03 eV, or 13% of the largest.", "with_the_segregation_energy_counted": {"about": "That difference plus the segregation energy is the change in the activation energy of the flux of Th, while it's dilute and in equilibrium with the perfect crystal. A strongly bound one soon fills its sites, and then gains less.", "easiest_direction_less_the_perfect_crystal_eV": {"r²SCAN": -0.9, "PBEsol": -0.95, "RPBE": -0.84}, "agreement": "The methods agree on the sign. In r²SCAN, PBEsol and RPBE that flux has a lower activation energy along the interface. They span 0.11 eV, or 12% of the largest."}, "log10_rates": {"about": "The common logarithm of (kT/h) exp(−E/kT), per second, with that activation energy as E. The prefactor is assumed, and entropies and correlation are left out, so it may be off by a few powers of ten.", "at_100_C": {"easiest direction": {"r²SCAN": -24.8, "PBEsol": -29.7, "RPBE": -22.9, "spread": 6.8}, "perfect crystal": {"r²SCAN": -27.6, "PBEsol": -32.8, "RPBE": -25.7, "spread": 7.1}}, "at_400_C": {"easiest direction": {"r²SCAN": -7.7, "PBEsol": -10.4, "RPBE": -6.7, "spread": 3.7}, "perfect crystal": {"r²SCAN": -9.3, "PBEsol": -12.2, "RPBE": -8.3, "spread": 3.9}}}}, "structures": {"of": "Th in place of Ir, with one Ir vacancy, at the interface, relaxed in r²SCAN", "cell_A": [[10.8748, 0.0, 0.0], [-5.4374, 9.4178, 0.0], [5.4374, -3.1393, 22.7769]], "interface_at_z_A": 11.39, "symbols": "N N N N N N N N N N N N N Ti Ti Ti Ti Ti Ti Ti Ti Ti Ti Ti Ti Ti Ir Ir Ir Ir Ir Ir Ir Ir Ir Ir Ir Ir Ir Ir Ir Ir Ti Ti Ti Ti Ti Ti Ti Ti Ti Ti Ti Ti Ti N N N N N N N N N N N N N Ti Ti Ti Ti Ti Ti Ti Ti Ti Ti Ti Ti Ti N N N N N N N N N N N N N Ti Ti Ti Ti Ti Ti Ti Ti Ti Ti Ti Ti Ti Ir Ir Ir Ir Ir Ir Ir Ir Ir Ir Ir Ir Ir Ir Ir Ir Ir Ir Ir Ir Ir Ir Ir Ir Ir Ir Ir Ir Ir Ir Ir Ir Ir Ir Ir Ir Ir Ir Ir Ir Ir Ir Ir Ir Ir Ir Ir Ir Ir Ir Ir Ir Ir Ir Ir Ir Ir Ir Ir Ir Ir Ir Ir Ir Ir Ir Ir Ir Ir Ir Ir Ir Ir Ir Ir Ir Ir Ir Th", "lowest_form_A": [[10.06, 3.41, 18.51], [12.15, 1.18, 18.54], [2.07, 4.09, 18.52], [14.24, -1.0, 18.51], [4.22, 1.89, 18.58], [4.96, 4.81, 18.58], [-0.0, 6.28, 18.48], [6.3, -0.26, 18.52], [7.12, 2.71, 18.58], [7.94, 5.58, 18.52], [8.32, -2.42, 18.51], [9.21, 0.51, 18.54], [11.26, -1.7, 18.54], [8.82, 2.23, 19.69], [10.87, -0.0, 19.68], [11.68, 2.86, 19.7], [12.95, -2.13, 19.7], [2.96, 0.66, 19.69], [3.66, 3.53, 19.69], [9.62, 5.13, 19.69], [5.07, -1.48, 19.69], [5.98, 1.4, 19.69], [6.66, 4.48, 19.69], [1.62, 5.77, 19.69], [8.0, -0.73, 19.7], [4.53, 6.53, 19.69], [-0.0, 6.28, 21.84], [4.01, -0.76, 21.88], [2.68, 1.65, 21.89], [1.41, 3.98, 21.88], [2.77, 6.32, 21.88], [6.72, -0.77, 21.88], [5.36, 1.6, 22.01], [4.14, 3.97, 22.01], [5.53, 6.27, 21.89], [9.54, -0.8, 21.83], [8.1, 1.49, 21.89], [6.81, 3.85, 22.01], [8.18, 6.21, 21.88], [12.23, -0.75, 21.83], [10.84, 1.55, 21.83], [9.53, 3.86, 21.88], [7.49, 7.18, 12.5], [9.63, 4.97, 12.56], [4.9, -1.41, 12.5], [0.91, 2.86, 12.61], [1.76, 5.89, 12.41], [7.92, -0.67, 12.5], [2.9, 0.72, 12.53], [3.81, 3.64, 12.48], [4.63, 6.54, 12.46], [10.86, 0.01, 12.55], [5.81, 1.48, 12.5], [6.68, 4.28, 12.5], [8.79, 2.14, 12.54], [-1.69, 6.72, 13.63], [0.47, 4.61, 13.63], [1.22, 7.51, 13.61], [2.56, 2.4, 13.71], [3.35, 5.33, 13.64], [9.59, -1.2, 13.65], [4.59, 0.25, 13.68], [5.43, 3.14, 13.7], [6.25, 6.0, 13.68], [12.54, -0.53, 13.67], [7.51, 0.99, 13.68], [8.36, 3.84, 13.69], [10.48, 1.68, 13.7], [7.94, 5.54, 14.86], [10.05, 3.37, 14.89], [0.01, 6.28, 14.82], [12.14, 1.18, 14.91], [2.11, 4.12, 14.85], [2.92, 7.01, 14.84], [3.34, -0.99, 14.87], [4.19, 1.93, 14.88], [5.01, 4.83, 14.85], [11.28, -1.71, 14.87], [6.27, -0.23, 14.85], [7.11, 2.67, 14.87], [9.2, 0.49, 14.89], [9.62, 5.07, 16.09], [11.73, 2.9, 16.1], [1.67, 5.8, 16.08], [2.94, 0.7, 16.11], [3.77, 3.62, 16.11], [4.58, 6.52, 16.1], [5.02, -1.46, 16.08], [5.86, 1.45, 16.12], [6.68, 4.35, 16.12], [12.95, -2.19, 16.1], [7.94, -0.72, 16.09], [8.78, 2.18, 16.11], [10.87, -0.01, 16.11], [8.36, 3.88, 17.35], [10.47, 1.69, 17.32], [0.42, 4.59, 17.33], [12.55, -0.5, 17.32], [2.51, 2.4, 17.34], [3.33, 5.31, 17.34], [9.2, 6.75, 17.33], [4.61, 0.23, 17.35], [5.44, 3.14, 17.38], [6.25, 6.04, 17.33], [6.68, -1.93, 17.32], [7.54, 0.98, 17.34], [9.6, -1.2, 17.32], [-4.08, 8.66, 1.37], [-0.03, 1.55, 1.37], [-1.4, 3.92, 1.39], [-2.72, 6.32, 1.4], [-1.34, 8.67, 1.4], [2.7, 1.56, 1.35], [1.32, 3.9, 1.39], [-0.0, 6.28, 1.44], [1.4, 8.61, 1.4], [5.46, 1.57, 1.36], [4.07, 3.9, 1.35], [2.73, 6.24, 1.4], [4.09, 8.62, 1.38], [8.16, 1.56, 1.36], [6.78, 3.94, 1.36], [5.43, 6.29, 1.37], [-2.72, 7.87, 3.59], [1.35, 0.78, 3.56], [-0.02, 3.13, 3.58], [-1.38, 5.5, 3.61], [0.0, 7.85, 3.61], [4.08, 0.8, 3.59], [2.74, 3.16, 3.53], [1.35, 5.47, 3.61], [2.73, 7.84, 3.6], [6.8, 0.78, 3.59], [5.43, 3.14, 3.58], [4.08, 5.49, 3.6], [5.44, 7.84, 3.56], [9.51, 0.78, 3.59], [8.12, 3.15, 3.55], [6.78, 5.5, 3.59], [-1.37, 7.06, 5.8], [2.71, 0.0, 5.81], [1.42, 2.35, 5.7], [-0.01, 4.68, 5.82], [1.37, 7.03, 5.81], [5.46, -0.0, 5.8], [4.09, 2.36, 5.8], [2.7, 4.68, 5.82], [4.07, 7.07, 5.81], [8.19, 0.01, 5.82], [6.8, 2.37, 5.81], [5.41, 4.72, 5.82], [6.77, 7.08, 5.8], [10.87, 0.02, 5.8], [9.48, 2.36, 5.76], [8.12, 4.73, 5.79], [-0.01, 6.25, 7.96], [4.14, -0.81, 8.01], [2.9, 1.5, 8.0], [2.69, 6.18, 7.99], [6.85, -0.8, 8.01], [5.49, 1.57, 8.04], [4.03, 3.88, 8.02], [5.4, 6.28, 8.04], [9.52, -0.8, 8.04], [8.13, 1.58, 8.04], [6.71, 3.93, 8.04], [8.11, 6.36, 8.02], [12.24, -0.76, 8.03], [9.32, 4.05, 8.03], [1.28, 5.3, 10.06], [0.08, 7.78, 10.18], [4.15, 0.73, 10.33], [2.62, 3.08, 10.32], [3.97, 5.41, 10.27], [2.74, 7.75, 10.28], [6.84, 0.74, 10.3], [5.39, 3.12, 10.35], [6.74, 5.55, 10.32], [5.44, 7.88, 10.32], [9.45, 0.69, 10.46], [8.07, 3.18, 10.32], [-1.39, 5.57, 10.21], [-2.68, 7.91, 10.29], [1.36, 0.74, 10.49], [-0.21, 3.22, 10.59], [0.24, 2.04, 8.18]], "top_of_the_easiest_route_A": [[10.06, 3.41, 18.51], [12.15, 1.18, 18.54], [2.07, 4.09, 18.52], [14.24, -1.0, 18.51], [4.22, 1.89, 18.58], [4.96, 4.81, 18.58], [-0.0, 6.28, 18.48], [6.3, -0.26, 18.52], [7.12, 2.71, 18.58], [7.94, 5.58, 18.52], [8.32, -2.42, 18.51], [9.21, 0.51, 18.54], [11.26, -1.7, 18.54], [8.82, 2.23, 19.69], [10.87, -0.0, 19.68], [11.68, 2.86, 19.7], [12.95, -2.13, 19.7], [2.96, 0.66, 19.69], [3.66, 3.53, 19.69], [9.62, 5.13, 19.69], [5.07, -1.48, 19.69], [5.98, 1.4, 19.69], [6.66, 4.48, 19.69], [1.62, 5.77, 19.69], [8.0, -0.73, 19.7], [4.53, 6.53, 19.69], [-0.0, 6.28, 21.84], [4.01, -0.76, 21.88], [2.68, 1.65, 21.89], [1.41, 3.98, 21.88], [2.77, 6.32, 21.88], [6.72, -0.77, 21.88], [5.36, 1.6, 22.01], [4.14, 3.97, 22.01], [5.53, 6.27, 21.89], [9.54, -0.8, 21.83], [8.1, 1.49, 21.89], [6.81, 3.85, 22.01], [8.18, 6.21, 21.88], [12.23, -0.75, 21.83], [10.84, 1.55, 21.83], [9.53, 3.86, 21.88], [7.51, 7.18, 12.5], [9.63, 4.92, 12.5], [4.89, -1.44, 12.48], [0.88, 2.83, 12.51], [1.76, 5.81, 12.51], [7.91, -0.71, 12.51], [2.88, 0.69, 12.53], [3.8, 3.62, 12.53], [4.65, 6.54, 12.51], [10.88, -0.04, 12.56], [5.78, 1.48, 12.59], [6.72, 4.3, 12.54], [8.76, 2.11, 12.54], [-1.68, 6.69, 13.63], [0.46, 4.57, 13.61], [1.22, 7.48, 13.61], [2.54, 2.39, 13.68], [3.38, 5.3, 13.67], [9.59, -1.2, 13.66], [4.58, 0.21, 13.7], [5.44, 3.14, 13.74], [6.26, 6.0, 13.7], [12.54, -0.53, 13.68], [7.51, 0.96, 13.72], [8.36, 3.83, 13.71], [10.48, 1.68, 13.69], [7.94, 5.54, 14.86], [10.05, 3.36, 14.86], [-0.0, 6.26, 14.81], [12.14, 1.19, 14.89], [2.1, 4.09, 14.86], [2.93, 7.0, 14.86], [3.33, -1.0, 14.88], [4.18, 1.91, 14.9], [5.01, 4.81, 14.88], [11.28, -1.71, 14.89], [6.27, -0.27, 14.86], [7.1, 2.65, 14.9], [9.2, 0.48, 14.89], [9.63, 5.06, 16.09], [11.72, 2.89, 16.1], [1.67, 5.79, 16.08], [2.93, 0.7, 16.11], [3.76, 3.61, 16.12], [4.58, 6.51, 16.11], [5.02, -1.47, 16.09], [5.86, 1.44, 16.13], [6.69, 4.34, 16.13], [12.96, -2.2, 16.1], [7.94, -0.73, 16.1], [8.79, 2.17, 16.12], [10.87, -0.01, 16.11], [8.37, 3.87, 17.35], [10.47, 1.69, 17.32], [0.43, 4.58, 17.33], [12.55, -0.51, 17.32], [2.51, 2.39, 17.34], [3.33, 5.3, 17.34], [9.2, 6.74, 17.34], [4.61, 0.23, 17.35], [5.44, 3.14, 17.39], [6.26, 6.04, 17.34], [6.68, -1.94, 17.33], [7.54, 0.97, 17.34], [9.6, -1.2, 17.33], [-4.08, 8.67, 1.37], [-0.03, 1.56, 1.37], [-1.41, 3.93, 1.39], [-2.73, 6.34, 1.39], [-1.34, 8.68, 1.39], [2.69, 1.57, 1.36], [1.31, 3.89, 1.4], [0.0, 6.29, 1.43], [1.4, 8.62, 1.38], [5.46, 1.59, 1.35], [4.07, 3.92, 1.36], [2.74, 6.25, 1.39], [4.1, 8.63, 1.37], [8.16, 1.57, 1.35], [6.78, 3.97, 1.35], [5.44, 6.31, 1.36], [-2.72, 7.9, 3.59], [1.34, 0.82, 3.6], [-0.02, 3.14, 3.61], [-1.37, 5.52, 3.6], [0.0, 7.85, 3.56], [4.08, 0.83, 3.58], [2.7, 3.16, 3.56], [1.36, 5.48, 3.59], [2.73, 7.85, 3.57], [6.79, 0.81, 3.56], [5.42, 3.17, 3.54], [4.09, 5.5, 3.58], [5.44, 7.88, 3.59], [9.5, 0.79, 3.59], [8.17, 3.17, 3.54], [6.8, 5.54, 3.59], [-1.37, 7.11, 5.78], [2.72, 0.06, 5.82], [1.37, 2.38, 5.82], [-0.02, 4.7, 5.79], [1.36, 7.04, 5.72], [5.42, 0.03, 5.74], [4.1, 2.39, 5.8], [2.73, 4.71, 5.79], [4.08, 7.1, 5.79], [8.13, 0.01, 5.75], [6.81, 2.46, 5.68], [5.43, 4.76, 5.81], [6.77, 7.14, 5.83], [10.84, 0.04, 5.85], [9.48, 2.35, 5.86], [8.16, 4.75, 5.8], [-0.03, 6.25, 7.95], [4.11, -0.72, 7.98], [2.78, 1.64, 8.04], [1.36, 3.96, 8.0], [2.76, 6.27, 7.97], [6.78, -0.98, 7.84], [4.11, 3.98, 8.02], [5.4, 6.43, 8.04], [8.76, 0.47, 8.21], [6.81, 4.21, 8.01], [8.17, 6.42, 8.03], [12.27, -0.68, 8.06], [10.95, 1.67, 8.05], [9.44, 3.96, 8.02], [1.37, 5.6, 10.16], [0.13, 7.95, 10.15], [4.22, 0.89, 10.43], [2.73, 3.23, 10.28], [4.07, 5.6, 10.26], [2.9, 7.99, 10.1], [7.06, 0.86, 10.6], [5.48, 3.3, 10.49], [6.82, 5.66, 10.34], [5.56, 7.97, 10.42], [9.7, 0.93, 10.52], [8.17, 3.34, 10.4], [-1.32, 5.68, 10.2], [-2.61, 8.03, 10.32], [1.44, 0.89, 10.36], [-0.02, 3.29, 10.26], [5.99, 1.64, 8.18]]}, "run_times": ["search for forms and paths on the learned potential PET-MAD, 18 runs (107 to 187 atoms): 2 to 3,549 s each on 8 vCPUs (AMD EPYC, Intel Xeon).", "search for forms and paths on the learned potential PET-MAD, 2 runs (186 to 188 atoms): 6,031 to 11,676 s each on 16 vCPUs (AMD EPYC).", "r²SCAN relaxations of forms, paths and saddles in the DFT code, 83 runs (186 to 187 atoms): 274 to 4,480 s each on 16 vCPUs (AMD EPYC, AMD EPYC 9755, Intel Xeon).", "r²SCAN single point, with a search for lower electronic states, in the DFT code, 14 runs (186 to 187 atoms): 85 to 106 s each on one H100.", "PBEsol stresses of the perfect crystal, for its lattice, in the DFT code (1 atoms): 5 s on 16 vCPUs (AMD EPYC).", "PBEsol single point, with a search for lower electronic states, in the DFT code, 4 runs (107 to 187 atoms): 165 to 1,467 s each on 16 vCPUs (AMD EPYC, Intel Xeon).", "RPBE stresses of the perfect crystal, for its lattice, in the DFT code (1 atoms): 5 s on 16 vCPUs (AMD EPYC).", "RPBE single point, with a search for lower electronic states, in the DFT code, 4 runs (107 to 187 atoms): 187 to 1,365 s each on 16 vCPUs (AMD EPYC).", "PBEsol single point, with a search for lower electronic states, in the DFT code, 5 runs (108 to 186 atoms): 28 to 53 s each on one H100.", "RPBE single point, with a search for lower electronic states, in the DFT code, 5 runs (108 to 186 atoms): 30 to 55 s each on one H100.", "r²SCAN single point, with a search for lower electronic states, in the DFT code, 2 runs (108 to 187 atoms): 49 to 126 s each on one H200.", "PBEsol single point, with a search for lower electronic states, in the DFT code, 2 runs (108 to 187 atoms): 20 to 70 s each on one H200.", "RPBE single point, with a search for lower electronic states, in the DFT code, 2 runs (108 to 187 atoms): 27 to 78 s each on one H200.", "r²SCAN relaxations of forms, paths and saddles in the DFT code, 5 runs (107 to 108 atoms): 714 to 2,849 s each on 8 vCPUs (Intel Xeon).", "r²SCAN single point, with a search for lower electronic states, in the DFT code, 5 runs (107 to 108 atoms): 349 to 756 s each on 16 vCPUs (AMD EPYC, Intel Xeon, Intel Xeon 6975P-C)."]}